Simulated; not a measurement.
{"formula": "MnPd11", "space_group": "Immm", "property": "magnetic ground state among collinear orders", "method": {"name": "r²SCAN", "program": "dft", "known_error": "On metals of V to Ni other than oxides and halides in our tests, it told rightly whether a magnet has a net moment or is an antiferromagnet in 82 of 96, made strong magnets' net moments 14% too large on average, and gave moments to 13 of 22 that have no magnetic order. Its competing phases and elements may have used any of our builds. Put on one zero, their energies agreed within 0.13 meV per atom in nine of ten, but about one magnetic run in fifty ended in another state."}, "notes": ["The moments are spins alone, and a site's is that within a sphere whose radius is about 0.4 of its atom's shortest bond.", "A label such as Pd1 counts that element's sites, in the structure's order.", "Moments that are too large can reverse the polarisation's sign, as they do in iron.", "In our tests r²SCAN made most magnetic metals' net moments too large, a few by over half. A weak moment can be several times too large, and even a large one may not be real."], "caution": "Some of these results are doubtful; see the notes after them.", "structure": {"cell": {"a": 3.903, "b": 7.845, "c": 11.707}, "sites": [["Mn", "2a", 0, 0, 0], ["Pd", "2d", 0.5, 0, 0.5], ["Pd", "4h", 0, 0.2553, 0.5], ["Pd", "4i", 0, 0, 0.3363], ["Pd", "4j", 0.5, 0, 0.1653], ["Pd", "8l", 0, 0.2477, 0.1662]], "relaxed_in": "r²SCAN", "starting_structure": "a guess, made by putting other elements into another crystal's structure, and relaxing or resizing it with learned potentials"}, "values": {"magnetic_order": "ferromagnetic", "kind_of_order_is_decided_in_this_method": true, "net_moment_μB_per_formula_unit": 8.14, "magnetisation_T": 0.53, "site_moments_μB": {"Mn": 4.18, "Pd1": 0.35, "Pd2": 0.37, "Pd3": 0.39, "Pd4": 0.35, "Pd5": 0.37}, "spin_polarisation_at_fermi_level_percent": -51, "list_of_orders": [{"order": "parallel spins", "energy_meV_per_magnetic_atom": 0}, {"order": "spins opposed in none of the Mn–Mn pairs at 3.91 Å and 1/4 at 7.31 Å", "energy_meV_per_magnetic_atom": 51}, {"order": "spins opposed in none of the Mn–Mn pairs at 3.91 Å and all at 7.31 Å", "energy_meV_per_magnetic_atom": 70}, {"order": "spins opposed in none of the Mn–Mn pairs at 3.91 Å and half at 7.31 Å", "energy_meV_per_magnetic_atom": 83}, {"order": "spins opposed in all of the Mn–Mn pairs at 3.91 Å and half at 7.31 Å", "energy_meV_per_magnetic_atom": 108}]}, "ground_state": {"method": "r²SCAN", "program": "dft", "energy_above_hull_meV_per_atom": 0}, "notes_on_the_results": {"notes": ["By their coarse meshes of k-points, the list's energies can be several meV off.", "The polarisation is averaged over about 0.1 eV, and is negative since it favours the minority spin.", "This is the lowest state found from six collinear starts. The list's distances and energies, per Mn, are from rougher runs with fewer k-points, on the structure relaxed from parallel spins. With the two compared states relaxed and with the full k-points, the best other state of short period (spins opposed in none of the pairs at 3.91 Å and all at 7.31 Å) lies 57 meV per Mn higher. An order that turns over less often, as with two layers up and two down, or unevenly, as with one spin in four, lies closer to parallel spins, at +51 meV per Mn in the rougher runs, but isn't counted as the best other state."]}}